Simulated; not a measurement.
{"material": "F-43m GaSb(110) on I4₁/amd ZrSiO₄(100)", "family": "junctions of semiconductors and insulators", "design": {"substrate": "ZrSiO4", "film": "GaSb", "fit": 1}, "method": "One abrupt interface between two stoichiometric slabs in vacuum, at 0 K, with the film strained to the substrate. Indices are on the axes of each space group's standard setting. Each crystal was relaxed beforehand in r²SCAN+rVV10 in VASP. The learned potential PET-MAD ranked its faces and endings, and with D3 chose the arrangement, and but for magnetic metals and some other magnets set the film's thinning and inner displacements and each slab's far face, which DFT holds as they are. r²SCAN+rVV10 in our DFT code (PAW, 480 eV, dipole correction) relaxed up to 6 Å on each side of the interface, and the same atoms of each slab alone, for up to three pairs of endings. The values are those of the pair with the highest work of separation less the cost of its two cuts, which is the potential's less what the bare slabs gain in DFT. Band edges are those of the unstrained bulk crystals in HSE06, plus any spin–orbit shift from r²SCAN in VASP, lined up by the atoms' potentials in each slab's middle, and followed to the interface along any field there.", "check_against_measurements": {"summary": "The valence offsets were compared with published measurements on 103 pairs, whatever face was measured, and the conduction offsets on 40, many of them derived from measured gaps. They were 0.91 and 0.93 eV off (root mean square). Half of the valence offsets were within 0.38 eV, but 19 missed by over 1 eV, and the worst by 3.9 eV. Sorted afterwards, those with a face that is said to be made neutral by a partly filled plane, or with a warning of a field, did no better than predicting no change, and those with a gap of over 6 eV were about 1.2 eV off. The work and the dipole are unchecked. About a fifth of the library was added after this comparison: most of its magnets, ordered alloys and semimetals, every crystal of over 24 atoms, and those with Pr, Nd or a noble gas.", "properties": {"valence offset": {"bar": "missed, with a mean error in a change of 0.92 eV, against a bar of 0.35 and 1.76 for predicting no change", "least_change_taken_as_resolved": "0.95 eV"}, "conduction offset": {"bar": "missed, with a mean error in a change of 0.70 eV, against a bar of 0.35 and 1.42 for predicting no change", "least_change_taken_as_resolved": "0.95 eV"}}}, "known_limit": "Our DFT code often warns that a k-mesh, which is shifted off Γ, lacks the crystal's symmetry. For 107 bulk crystals with that warning, the HSE06 gaps were within 0.1 eV of VASP's. Its effect on the slabs is untested.", "warnings": ["Nothing tests how far the two crystals would react in time, or whether this interface could be grown. Other faces, endings or oxygen contents can give very different values."], "substrate": {"formula": "ZrSiO4", "space_group": "I4_1/amd", "lattice_lengths_A": [6.605, 6.605, 5.99], "face": "(100)", "cells_in_the_ending": 1, "outer_planes_before_relaxing": "O₂, Zr₂Si₂O₄ at 1.2 Å, O₂ at 2.4 Å", "on_the_relaxed_bare_face": "each element's outermost atom lies at a depth of 0.0 Å for O, 1.1 Å for Si and 1.2 Å for Zr", "hse06_gap_eV": 6.49, "r2scan_rvv10_gap_without_spin_orbit_coupling_eV": 5.27, "spin_orbit_coupling_included": true, "bare_ionisation_energy_eV": 9.01, "bare_electron_affinity_eV": 2.52}, "film": {"formula": "GaSb", "space_group": "F-43m", "lattice_lengths_A": [6.11, 6.11, 6.11], "face": "(110)", "cells_in_the_ending": 1, "outer_planes_before_relaxing": "GaSb, GaSb at 2.2 Å", "on_the_relaxed_bare_face": "each element's outermost atom lies at a depth of 0.0 Å for Sb and 0.8 Å for Ga", "note": "The lattice lengths are the unstrained crystal's, and the bare levels the strained film's.", "hse06_gap_eV": 0.61, "r2scan_rvv10_gap_without_spin_orbit_coupling_eV": 0.49, "spin_orbit_coupling_included": true, "bare_ionisation_energy_eV": 4.57, "bare_electron_affinity_eV": 3.96}, "fit": "3 cells of GaSb(110) on 2 of ZrSiO₄(100), with [001] along [001], in 79.1 Å² and 210 atoms; the film is strained by +1.9% and −2.0% in the plane and +0.5% along its normal", "values": {"valence_offset_eV": 4.62, "conduction_offset_eV": -1.25, "work_of_separation_J_per_m2": 0.69, "shortest_distance_across_A": 2.04, "interface_dipole_eV": 0.18, "alignment": "straddling (type I), with the lower conduction edge in GaSb and the higher valence edge in GaSb"}, "standard_errors": {}, "definitions": {"valence_offset_eV": "The film's valence edge less the substrate's.", "conduction_offset_eV": "The film's conduction edge less the substrate's.", "work_of_separation_J_per_m2": "The energy to part the interface into two relaxed slabs, with the film still strained.", "shortest_distance_across_A": "The shortest distance between an atom of the substrate and one of the film.", "interface_dipole_eV": "How far joining raises the film's levels against the substrate's, from where a common vacuum level puts them."}, "search": ["the learned potential PET-MAD, with D3's dispersion, relaxed 32 placings, and has a work of separation of 0.73 J/m² for this one", "ZrSiO₄ ends, before relaxing and in one cell of its face, in O₂, Zr₂Si₂O₄ at 1.2 Å, O₂ at 2.4 Å", "GaSb ends, before relaxing and in one cell of its face, in GaSb, GaSb at 2.2 Å"], "other_endings": [], "bonding": "shortest distance across 2.04 Å (Ga–O, the film's atom first); contacts within 1.17 times their covalent radii and 0.7 Å of both atoms' shortest: Ga–O 3.8 per nm² at 2.04–2.08 Å, Sb–Zr 3.8 per nm² at 3.16–3.22 Å", "structure": {"cell_A": [[5.99, 0.0, 0.0], [0.0, 13.211, 0.0], [0.0, 0.0, 56.0]], "symbols": "O O Zr Zr Si Si O O O O O O O O Zr Zr Si Si O O O O O O O O Zr Zr Si Si O O O O O O O O Zr Zr Si Si O O O O O O O O Zr Zr Si Si O O O O O O O O Zr Zr Si Si O O O O O O O O Zr Zr Si Si O O O O O O O O Zr Zr Si Si O O O O O O O O Zr Zr Si Si O O O O O O O O Zr Zr Si Si O O O O O O O O Zr Zr Si Si O O O O O O O O Zr Zr Si Si O O O O O O Ga Sb Ga Sb Ga Sb Ga Sb Ga Sb Ga Sb Ga Sb Ga Sb Ga Sb Ga Sb Ga Sb Ga Sb Ga Sb Ga Sb Ga Sb Ga Sb Ga Sb Ga Sb Ga Sb Ga Sb Ga Sb Ga Sb Ga Sb Ga Sb Ga Sb Ga Sb Ga Sb Ga Sb Ga Sb Ga Sb Ga Sb Ga Sb Ga Sb", "substrate_atoms": 144, "positions_from_the_learned_potential_A": [[4.75, 3.3, 6.71], [5.73, 13.21, 6.71], [1.43, 13.21, 7.93], [3.07, 3.3, 7.93], [5.96, 3.3, 7.77], [4.52, 13.21, 7.77], [1.11, 2.11, 7.75], [3.39, 1.19, 7.75], [1.11, 4.49, 7.75], [3.39, 5.41, 7.75], [5.5, 13.21, 9.11], [4.98, 3.3, 9.11], [1.9, 13.21, 9.96], [2.59, 3.3, 9.96], [4.51, 3.3, 11.18], [5.97, 13.21, 11.18], [2.99, 13.21, 11.18], [1.51, 3.3, 11.18], [4.06, 5.38, 11.19], [0.44, 4.52, 11.19], [4.06, 1.22, 11.18], [0.44, 2.08, 11.18], [2.57, 3.3, 12.4], [1.92, 0.0, 12.4], [4.92, 3.3, 13.27], [5.57, 0.0, 13.27], [1.5, 0.0, 14.48], [2.99, 3.3, 14.48], [0.0, 3.3, 14.48], [4.49, 0.0, 14.48], [1.07, 2.08, 14.48], [3.42, 1.22, 14.48], [1.07, 4.52, 14.48], [3.42, 5.39, 14.48], [5.57, 0.0, 15.7], [4.92, 3.3, 15.7], [1.92, 0.0, 16.57], [2.57, 3.3, 16.57], [4.49, 3.3, 17.79], [0.0, 0.0, 17.79], [2.99, 0.0, 17.79], [1.5, 3.3, 17.79], [4.07, 5.39, 17.79], [0.42, 4.52, 17.79], [4.07, 1.22, 17.79], [0.42, 2.08, 17.79], [2.57, 3.3, 19.0], [1.92, 0.0, 19.0], [4.92, 3.3, 19.87], [5.57, 0.0, 19.87], [1.49, 0.0, 21.06], [2.99, 3.29, 21.07], [0.0, 3.31, 21.08], [4.49, 0.0, 21.09], [1.07, 2.1, 21.1], [3.43, 1.22, 21.09], [1.07, 4.53, 21.09], [3.43, 5.39, 21.11], [5.57, 0.0, 22.3], [4.92, 3.33, 22.3], [1.91, 13.21, 23.1], [2.56, 3.31, 23.2], [4.49, 3.28, 24.34], [0.02, 13.21, 24.37], [2.95, 13.21, 24.36], [1.51, 3.27, 24.45], [4.11, 5.4, 24.33], [0.48, 4.54, 24.42], [4.05, 1.22, 24.33], [0.36, 2.12, 24.44], [2.6, 3.11, 25.65], [2.06, 6.6, 25.71], [4.75, 9.91, 6.71], [5.73, 6.6, 6.71], [1.43, 6.6, 7.93], [3.07, 9.91, 7.93], [5.96, 9.91, 7.77], [4.52, 6.6, 7.77], [1.11, 8.72, 7.75], [3.39, 7.79, 7.75], [1.11, 11.1, 7.75], [3.39, 12.02, 7.75], [5.5, 6.6, 9.11], [4.98, 9.91, 9.11], [1.9, 6.6, 9.96], [2.59, 9.91, 9.96], [4.51, 9.91, 11.18], [5.97, 6.61, 11.18], [2.99, 6.6, 11.18], [1.51, 9.91, 11.18], [4.06, 11.99, 11.19], [0.44, 11.13, 11.19], [4.06, 7.83, 11.18], [0.44, 8.69, 11.18], [2.57, 9.91, 12.4], [1.92, 6.61, 12.4], [4.92, 9.91, 13.27], [5.57, 6.61, 13.27], [1.5, 6.61, 14.48], [2.99, 9.91, 14.48], [0.0, 9.91, 14.48], [4.49, 6.61, 14.48], [1.07, 8.69, 14.48], [3.42, 7.82, 14.48], [1.07, 11.13, 14.48], [3.42, 11.99, 14.48], [5.57, 6.61, 15.7], [4.92, 9.91, 15.7], [1.92, 6.61, 16.57], [2.57, 9.91, 16.57], [4.49, 9.91, 17.79], [0.0, 6.61, 17.79], [2.99, 6.61, 17.79], [1.5, 9.91, 17.79], [4.07, 11.99, 17.79], [0.42, 11.13, 17.79], [4.07, 7.82, 17.79], [0.42, 8.69, 17.79], [2.57, 9.91, 19.0], [1.92, 6.61, 19.0], [4.92, 9.91, 19.87], [5.57, 6.61, 19.87], [1.52, 6.61, 21.05], [2.99, 9.92, 21.07], [0.0, 9.9, 21.08], [4.49, 6.61, 21.08], [1.07, 8.68, 21.09], [3.43, 7.82, 21.11], [1.07, 11.11, 21.1], [3.43, 11.99, 21.08], [5.59, 6.61, 22.3], [4.92, 9.89, 22.3], [1.91, 6.6, 23.2], [2.56, 9.9, 23.2], [4.49, 9.92, 24.34], [0.02, 6.61, 24.3], [3.01, 6.6, 24.39], [1.51, 9.93, 24.45], [4.05, 11.99, 24.33], [0.36, 11.09, 24.44], [4.1, 7.81, 24.32], [0.48, 8.66, 24.41], [2.6, 10.1, 25.64], [1.82, 13.21, 25.51], [3.58, 10.99, 48.53], [4.83, 8.78, 49.29], [0.1, 8.79, 46.94], [1.6, 10.99, 46.82], [3.14, 6.58, 44.66], [4.63, 8.78, 44.7], [0.13, 8.78, 42.51], [1.61, 6.57, 42.51], [3.12, 6.57, 40.34], [4.61, 8.78, 40.34], [0.13, 8.78, 38.17], [1.61, 6.57, 38.17], [3.12, 6.57, 36.0], [4.61, 8.78, 36.0], [0.13, 8.78, 33.83], [1.61, 6.57, 33.82], [3.15, 6.58, 31.66], [4.6, 8.8, 31.69], [0.12, 8.77, 29.52], [1.59, 6.59, 29.56], [3.12, 6.59, 27.42], [4.75, 8.71, 27.34], [3.58, 2.18, 48.53], [4.83, 13.19, 49.29], [0.1, 13.19, 46.94], [1.6, 2.18, 46.82], [3.14, 10.98, 44.66], [4.63, 13.19, 44.7], [0.13, 13.18, 42.51], [1.61, 10.98, 42.51], [3.12, 10.98, 40.34], [4.61, 13.18, 40.34], [0.13, 13.18, 38.17], [1.61, 10.98, 38.17], [3.12, 10.98, 36.0], [4.61, 13.18, 36.0], [0.13, 13.18, 33.83], [1.61, 10.98, 33.82], [3.1, 11.0, 31.61], [4.62, 13.19, 31.65], [0.06, 13.19, 29.41], [1.56, 10.99, 29.46], [3.23, 10.86, 27.41], [4.62, 13.2, 27.26], [3.58, 6.58, 48.53], [4.83, 4.38, 49.29], [0.1, 4.39, 46.94], [1.6, 6.59, 46.82], [3.14, 2.18, 44.66], [4.63, 4.38, 44.7], [0.13, 4.37, 42.51], [1.61, 2.17, 42.51], [3.12, 2.17, 40.34], [4.61, 4.37, 40.34], [0.13, 4.37, 38.17], [1.61, 2.17, 38.17], [3.12, 2.17, 36.0], [4.61, 4.37, 36.0], [0.13, 4.37, 33.83], [1.61, 2.17, 33.82], [3.1, 2.16, 31.61], [4.6, 4.36, 31.69], [0.12, 4.4, 29.52], [1.55, 2.18, 29.46], [3.23, 2.32, 27.41], [4.74, 4.47, 27.35]], "relaxed_positions_A": [[4.75, 3.3, 6.71], [5.73, 13.21, 6.71], [1.43, 13.21, 7.93], [3.07, 3.3, 7.93], [5.96, 3.3, 7.77], [4.52, 13.21, 7.77], [1.11, 2.11, 7.75], [3.39, 1.19, 7.75], [1.11, 4.49, 7.75], [3.39, 5.41, 7.75], [5.5, 13.21, 9.11], [4.98, 3.3, 9.11], [1.9, 13.21, 9.96], [2.59, 3.3, 9.96], [4.51, 3.3, 11.18], [5.97, 13.21, 11.18], [2.99, 13.21, 11.18], [1.51, 3.3, 11.18], [4.06, 5.38, 11.19], [0.44, 4.52, 11.19], [4.06, 1.22, 11.18], [0.44, 2.08, 11.18], [2.57, 3.3, 12.4], [1.92, 0.0, 12.4], [4.92, 3.3, 13.27], [5.57, 0.0, 13.27], [1.5, 0.0, 14.48], [2.99, 3.3, 14.48], [0.0, 3.3, 14.48], [4.49, 0.0, 14.48], [1.07, 2.08, 14.48], [3.42, 1.22, 14.48], [1.07, 4.52, 14.48], [3.42, 5.39, 14.48], [5.57, 0.0, 15.7], [4.92, 3.3, 15.7], [1.92, 0.0, 16.57], [2.57, 3.3, 16.57], [4.49, 3.3, 17.79], [0.0, 0.0, 17.79], [2.99, 0.0, 17.79], [1.5, 3.3, 17.79], [4.07, 5.39, 17.79], [0.42, 4.52, 17.79], [4.07, 1.22, 17.79], [0.42, 2.08, 17.79], [2.57, 3.3, 19.0], [1.92, 0.0, 19.0], [4.92, 3.3, 19.87], [5.57, 0.0, 19.87], [1.49, -0.0, 21.08], [2.99, 3.29, 21.1], [-0.0, 3.31, 21.09], [4.49, -0.0, 21.09], [1.07, 2.1, 21.09], [3.43, 1.22, 21.08], [1.07, 4.53, 21.08], [3.43, 5.39, 21.1], [5.57, -0.0, 22.3], [4.91, 3.32, 22.31], [1.92, 13.21, 23.11], [2.56, 3.3, 23.2], [4.48, 3.29, 24.36], [0.02, 13.21, 24.41], [2.96, 13.21, 24.38], [1.51, 3.28, 24.46], [4.11, 5.4, 24.3], [0.49, 4.55, 24.4], [4.06, 1.21, 24.33], [0.36, 2.13, 24.46], [2.62, 3.13, 25.64], [2.04, 6.6, 25.68], [4.75, 9.91, 6.71], [5.73, 6.6, 6.71], [1.43, 6.6, 7.93], [3.07, 9.91, 7.93], [5.96, 9.91, 7.77], [4.52, 6.6, 7.77], [1.11, 8.72, 7.75], [3.39, 7.79, 7.75], [1.11, 11.1, 7.75], [3.39, 12.02, 7.75], [5.5, 6.6, 9.11], [4.98, 9.91, 9.11], [1.9, 6.6, 9.96], [2.59, 9.91, 9.96], [4.51, 9.91, 11.18], [5.97, 6.61, 11.18], [2.99, 6.6, 11.18], [1.51, 9.91, 11.18], [4.06, 11.99, 11.19], [0.44, 11.13, 11.19], [4.06, 7.83, 11.18], [0.44, 8.69, 11.18], [2.57, 9.91, 12.4], [1.92, 6.61, 12.4], [4.92, 9.91, 13.27], [5.57, 6.61, 13.27], [1.5, 6.61, 14.48], [2.99, 9.91, 14.48], [0.0, 9.91, 14.48], [4.49, 6.61, 14.48], [1.07, 8.69, 14.48], [3.42, 7.82, 14.48], [1.07, 11.13, 14.48], [3.42, 11.99, 14.48], [5.57, 6.61, 15.7], [4.92, 9.91, 15.7], [1.92, 6.61, 16.57], [2.57, 9.91, 16.57], [4.49, 9.91, 17.79], [0.0, 6.61, 17.79], [2.99, 6.61, 17.79], [1.5, 9.91, 17.79], [4.07, 11.99, 17.79], [0.42, 11.13, 17.79], [4.07, 7.82, 17.79], [0.42, 8.69, 17.79], [2.57, 9.91, 19.0], [1.92, 6.61, 19.0], [4.92, 9.91, 19.87], [5.57, 6.61, 19.87], [1.51, 6.6, 21.07], [2.99, 9.92, 21.1], [-0.0, 9.9, 21.09], [4.5, 6.61, 21.09], [1.07, 8.68, 21.08], [3.43, 7.82, 21.1], [1.07, 11.12, 21.09], [3.43, 11.99, 21.08], [5.6, 6.6, 22.3], [4.91, 9.89, 22.31], [1.91, 6.6, 23.19], [2.56, 9.91, 23.2], [4.48, 9.92, 24.36], [0.04, 6.6, 24.33], [3.02, 6.6, 24.38], [1.51, 9.93, 24.46], [4.06, 11.99, 24.33], [0.36, 11.08, 24.47], [4.1, 7.81, 24.3], [0.49, 8.66, 24.39], [2.62, 10.07, 25.64], [1.82, 13.21, 25.53], [3.57, 11.0, 48.54], [4.82, 8.8, 49.3], [0.09, 8.81, 46.95], [1.59, 11.01, 46.82], [3.13, 6.6, 44.67], [4.62, 8.8, 44.71], [0.12, 8.79, 42.52], [1.6, 6.59, 42.52], [3.11, 6.59, 40.34], [4.6, 8.79, 40.34], [0.12, 8.79, 38.17], [1.6, 6.59, 38.17], [3.11, 6.59, 36.0], [4.6, 8.79, 36.0], [0.12, 8.79, 33.83], [1.6, 6.59, 33.83], [3.15, 6.59, 31.69], [4.58, 8.81, 31.69], [0.13, 8.78, 29.56], [1.6, 6.59, 29.56], [3.1, 6.59, 27.42], [4.77, 8.71, 27.33], [3.57, 2.19, 48.54], [4.82, 13.2, 49.3], [0.09, 13.21, 46.95], [1.59, 2.2, 46.82], [3.13, 11.0, 44.67], [4.62, 13.2, 44.71], [0.12, 13.2, 42.52], [1.6, 10.99, 42.52], [3.11, 10.99, 40.34], [4.6, 13.2, 40.34], [0.12, 13.2, 38.17], [1.6, 10.99, 38.17], [3.11, 10.99, 36.0], [4.6, 13.2, 36.0], [0.12, 13.2, 33.83], [1.6, 10.99, 33.83], [3.09, 11.01, 31.64], [4.6, 13.2, 31.66], [0.07, 13.2, 29.46], [1.56, 10.99, 29.46], [3.26, 10.88, 27.44], [4.66, 13.2, 27.26], [3.57, 6.6, 48.54], [4.82, 4.4, 49.3], [0.09, 4.4, 46.95], [1.59, 6.6, 46.82], [3.13, 2.19, 44.67], [4.62, 4.4, 44.71], [0.12, 4.39, 42.52], [1.6, 2.19, 42.52], [3.11, 2.19, 40.34], [4.6, 4.39, 40.34], [0.12, 4.39, 38.17], [1.6, 2.19, 38.17], [3.11, 2.19, 36.0], [4.6, 4.39, 36.0], [0.12, 4.39, 33.83], [1.6, 2.19, 33.83], [3.09, 2.17, 31.64], [4.58, 4.37, 31.69], [0.13, 4.41, 29.56], [1.56, 2.19, 29.46], [3.26, 2.31, 27.45], [4.77, 4.48, 27.34]], "largest_force_eV_per_A": 0.076}, "run_times": ["structure search with the learned potential PET-MAD and D3 (210 atoms): 670 s on 16 vCPUs (AMD EPYC).", "r²SCAN+rVV10 potentials and edges of a bulk crystal in our DFT code, 2 runs (2 to 12 atoms): 4 to 5 s each on 16 vCPUs (AMD EPYC).", "HSE06 band edges of a bulk crystal in our DFT code, 2 runs (2 to 12 atoms): 8 to 9 s each on 16 vCPUs (AMD EPYC).", "r²SCAN+rVV10 relaxation of a slab in our DFT code, 3 runs (66 to 210 atoms): 138 to 1,708 s each on 16 vCPUs (AMD EPYC, Intel Xeon).", "r²SCAN+rVV10 single point of a slab in our DFT code, 3 runs (66 to 210 atoms): 37 to 470 s each on 16 vCPUs (AMD EPYC, Intel Xeon)."]}